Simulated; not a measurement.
{"series": "Selective deposition: Ru(tmm)(CO)₃ [tricarbonyl(trimethylenemethane)ruthenium] on a layer of BuNH₂ [butylamine] on each surface", "what_changes": "the surface", "about": "These values are gathered from the members' own records, and the series may have further members that aren't given here. A pair of members is compared in the methods that have both. The methods disagree on it if two put it in opposite orders, each by more than any stated margin, and it's otherwise too close to tell if one is within that margin. Signs are counted likewise. A percentage is null where the mean size is within the margin. Agreement between methods doesn't show that they're right.", "quantities": [{"quantity": "the whole precursor's adsorption energy on the full layer, in eV", "methods_and_checks": ["Plane-wave PAW DFT on slabs in the DFT code. Learned potentials proposed the structures, r²SCAN+rVV10 converged them, and any other method is a single point on those. Energies have no zero-point terms. Each member has the fastest of its searched reactions, by transition-state theory at 250 °C and 10 Pa, so the sort can change along the series. A product can fall back until its by-product leaves, or until a further step uses it up, which is assumed to take a second. An H atom that splits off an arriving molecule on a metal is assumed not to return. The layer is one packing in a small periodic cell, on an ideal slab, and a missing molecule repeats in every cell. A real layer has a range of gaps, and boundaries and dirt, and can spread aside to make room. A co-reactant can also change it, as by hydrolysing a silane's remaining ligands. So these numbers don't say whether a real film grows. No barrier in a layer has been checked against a measurement. Forty cases on layers were searched again, from another seed and with twice the effort. In r²SCAN+rVV10, 76 bound states moved by 0.06 eV on average (5% of the binding), and three were lower by 0.2 to 0.9 eV. 126 reactions' tops moved by 0.15 eV (13% of their mean distance from the gas's level): 12 were lower by 0.2 to 1.3 eV, and 14 higher by 0.2 to 1.0. So the fastest rate at 250 °C moved over a hundredfold on 17 of 75 faces. Both searches share their potentials and their rules for sites, and can miss the same path. These are calculated steps on ideal slabs, and no forecast of whether or where a film grows, even where the methods agree. A rule that we built on such steps called 22 of 50 published cases of selective deposition rightly (44%), where always saying “no selectivity” gets 25."], "members": [{"member": "amorphous Si₃N₄ with 4.3 NH₂ and 4.3 NH per nm²", "r²SCAN+rVV10": -0.78, "rev-vdW-DF2": -0.68, "optB88-vdW": -0.98, "HSE06-D3(BJ)": -0.79, "ωB97M-V": -0.87}, {"member": "bare Ru(0001)", "note": "It binds more strongly beyond a barrier to its entry.", "r²SCAN+rVV10": -0.63, "rev-vdW-DF2": -0.53, "optB88-vdW": -0.81}, {"member": "bare TiN(100)", "r²SCAN+rVV10": -0.3, "rev-vdW-DF2": -0.24, "optB88-vdW": -0.4}]}, {"quantity": "the energy of the fastest reaction's top on the full layer, from the reactants, in eV"}, {"quantity": "the whole precursor's adsorption energy on the layer with one molecule missing, in eV", "methods_and_checks": ["Plane-wave PAW DFT on slabs in the DFT code. Learned potentials proposed the structures, r²SCAN+rVV10 converged them, and any other method is a single point on those. Energies have no zero-point terms. Each member has the fastest of its searched reactions, by transition-state theory at 250 °C and 10 Pa, so the sort can change along the series. A product can fall back until its by-product leaves, or until a further step uses it up, which is assumed to take a second. An H atom that splits off an arriving molecule on a metal is assumed not to return. The layer is one packing in a small periodic cell, on an ideal slab, and a missing molecule repeats in every cell. A real layer has a range of gaps, and boundaries and dirt, and can spread aside to make room. A co-reactant can also change it, as by hydrolysing a silane's remaining ligands. So these numbers don't say whether a real film grows. No barrier in a layer has been checked against a measurement. Forty cases on layers were searched again, from another seed and with twice the effort. In r²SCAN+rVV10, 76 bound states moved by 0.06 eV on average (5% of the binding), and three were lower by 0.2 to 0.9 eV. 126 reactions' tops moved by 0.15 eV (13% of their mean distance from the gas's level): 12 were lower by 0.2 to 1.3 eV, and 14 higher by 0.2 to 1.0. So the fastest rate at 250 °C moved over a hundredfold on 17 of 75 faces. Both searches share their potentials and their rules for sites, and can miss the same path. These are calculated steps on ideal slabs, and no forecast of whether or where a film grows, even where the methods agree. A rule that we built on such steps called 22 of 50 published cases of selective deposition rightly (44%), where always saying “no selectivity” gets 25."], "members": [{"member": "amorphous Si₃N₄ with 4.3 NH₂ and 4.3 NH per nm²", "r²SCAN+rVV10": -0.73, "rev-vdW-DF2": -0.63, "optB88-vdW": -0.9, "HSE06-D3(BJ)": -0.81, "ωB97M-V": -0.81}, {"member": "bare Ru(0001)", "r²SCAN+rVV10": -3.99, "rev-vdW-DF2": -3.39, "optB88-vdW": -3.25}, {"member": "bare TiN(100)", "r²SCAN+rVV10": -0.76, "rev-vdW-DF2": -0.63, "optB88-vdW": -0.93}]}, {"quantity": "the energy of the fastest reaction's top on the layer with one molecule missing, from the reactants, in eV"}]}